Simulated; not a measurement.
{"formula": "AgInGa4Te8", "space_group": "C2", "property": "Seebeck coefficient against doping and temperature", "of": {"carriers": "electrons"}, "method": {"name": "Boltzmann equation at a constant relaxation time, on HSE06's bands with spin–orbit coupling, as our own script fitted them to its levels and r²SCAN's", "program": "The DFT code and BoltzTraP2 26.3.1", "known_error": "In our tests on 16 doped crystals with gaps under 1 eV in r²SCAN, it missed 66 measured coefficients by 20 μV/K in the median, and nine in ten by under 70. Our checks add no k-points between the lines that a note describes, so a value can occasionally be off by several times what they show, above all where many bands cross near an edge, as in a supercell."}, "notes": ["Each mass is that of one parabolic band with as many electrons and the same conductivity or Seebeck coefficient. Those are of the electrons alone, and count the undoped crystal's own among them.", "The values without an axis are for grains of all orientations side by side. In so low a symmetry the axes are the conductivity's principal ones, which are found anew at each doping and temperature.", "While one sign of carrier conducts, the coefficient depends on how the relaxation time changes with energy, and not on its length. The second set of values has scattering in proportion to the density of states, which in doped crystals missed measurements by more, nearly always falling short, and sometimes had the wrong sign.", "The highest power factor is sought among the dopings of 10¹⁷ to 10²¹ per cm³ that give the coefficient the carriers' own sign, and leave the Fermi level within 0.5 eV of the gap.", "Doping only moves the Fermi level in the static crystal's bands, which is crude at 10²¹ per cm³. Phonon drag and polarons are left out, and whether the crystal can be so doped or so heated isn't calculated.", "The remaining notes are on the crystal's structure and ground state.", "r²SCAN+rVV10 puts Cu's and Ag's filled d levels too high, so such a compound's gap is typically 0.6 to 1.1 eV too narrow, and can close.", "With spin–orbit coupling a gap in r²SCAN+rVV10 is usually too narrow, so it needn't be nearer the real one than the gap without."], "caution": "Some of these results are doubtful; see the notes after them.", "values": {"net_doping_per_cm3": [1e+18, 1e+19, 1e+20, 1e+21], "seebeck_coefficient_microvolt_per_K": {"300 K": [-309, -149, -50, null], "600 K": [-427, -240, -96, null], "900 K": [-452, -300, -136, null]}, "seebeck_coefficient_with_scattering_by_density_of_states_microvolt_per_K": {"300 K": [-221, -74, -19, null], "600 K": [-334, -155, -42, null], "900 K": [-388, -214, -67, null]}, "seebeck_coefficient_by_axis_microvolt_per_K": {"best conducting": {"300 K": [-302, -142, -51, null], "600 K": [-421, -236, -98, null], "900 K": [-455, -300, -140, null]}, "second": {"300 K": [-313, -154, -50, null], "600 K": [-432, -244, -98, null], "900 K": [-457, -305, -140, null]}, "third": {"300 K": [-314, -153, -48, null], "600 K": [-428, -240, -91, null], "900 K": [-440, -295, -125, null]}}, "conductivity_over_relaxation_time_1e18_per_ohm_m_s": {"300 K": [0.15, 1.4, 11, null], "600 K": [0.13, 1.2, 10, null], "900 K": [0.13, 1.1, 9.5, null]}, "conductivity_over_relaxation_time_by_axis_1e18_per_ohm_m_s": {"best conducting": {"300 K": [0.18, 1.6, 12, null], "600 K": [0.15, 1.4, 11, null], "900 K": [0.14, 1.3, 11, null]}, "second": {"300 K": [0.15, 1.4, 11, null], "600 K": [0.13, 1.3, 11, null], "900 K": [0.13, 1.2, 10, null]}, "third": {"300 K": [0.12, 1.1, 8.9, null], "600 K": [0.11, 1.0, 8.3, null], "900 K": [0.1, 0.91, 7.6, null]}}, "undoped_seebeck_coefficient_microvolt_per_K": {"600 K": -373, "900 K": -274}, "undoped_seebeck_coefficient_with_scattering_by_density_of_states_microvolt_per_K": {"600 K": -574, "900 K": -418}, "undoped_seebeck_coefficient_by_axis_microvolt_per_K": {"best conducting": {"600 K": -395, "900 K": -295}, "second": {"600 K": -385, "900 K": -295}, "third": {"600 K": -330, "900 K": -221}}, "undoped_conductivity_over_relaxation_time_1e18_per_ohm_m_s": {"600 K": 0.002, "900 K": 0.048}, "undoped_conductivity_over_relaxation_time_by_axis_1e18_per_ohm_m_s": {"best conducting": {"600 K": 0.0022, "900 K": 0.053}, "second": {"600 K": 0.002, "900 K": 0.05}, "third": {"600 K": 0.0017, "900 K": 0.041}}, "undoped_carriers_of_each_sign_per_cm3": {"600 K": 1.1e+16, "900 K": 3.2e+17}, "fermi_level_above_the_conduction_band_bottom_eV": {"300 K": [-0.02, 0.06, 0.24, null], "600 K": [-0.11, 0.02, 0.22, null], "900 K": [-0.23, -0.05, 0.2, null]}, "conductivity_mass_in_electron_masses": {"300 K": [0.19, 0.2, 0.26, null], "600 K": [0.22, 0.23, 0.28, null], "900 K": [0.25, 0.25, 0.3, null]}, "seebeck_mass_in_electron_masses": {"300 K": [0.24, 0.28, 0.36, null], "600 K": [0.3, 0.31, 0.37, null], "900 K": [0.33, 0.34, 0.38, null]}, "highest_power_factor_over_relaxation_time_1e10_W_per_m_K2_s": {"300 K": 3.3, "600 K": 9.7, "900 K": 18}, "doping_at_that_power_factor_per_cm3": {"300 K": 2e+19, "600 K": 6e+19, "900 K": 1e+20}, "seebeck_coefficient_at_that_power_factor_microvolt_per_K": {"300 K": -110, "600 K": -123, "900 K": -134}, "gap_of_these_bands_eV": 0.75}, "structure": {"cell": {"a": 8.652, "b": 11.828, "c": 8.65, "beta": 90.25}, "sites": [["Ag", "2a", 0, 0, 0], ["In", "2b", 0, 0.5052, 0.5], ["Ga", "2a", 0, 0.5145, 0], ["Ga", "2b", 0, 0.99, 0.5], ["Ga", "4c", 0.2379, 0.7528, 0.2463], ["Te", "4c", 0.0079, 0.366, 0.2352], ["Te", "4c", 0.0204, 0.8635, 0.7429], ["Te", "4c", 0.2319, 0.1395, 0.4861], ["Te", "4c", 0.2452, 0.6398, 0.9879]], "relaxed_in": "r²SCAN+rVV10", "starting_structure": "a guess, made by putting other elements into another crystal's structure, and relaxing or resizing it with learned potentials"}, "ground_state": {"method": "r²SCAN+rVV10", "program": "dft", "energy_above_hull_meV_per_atom": 0, "magnetic_order": "none"}, "notes_on_the_results": {"notes": ["The bands are r²SCAN's, corrected by a fit to HSE06's own levels at 35 k-points. Near the edges the fit misses a point that is left out of it by about 3 meV, on average.", "The bands have a gap of 0.75 eV, against a gap of 0.41 eV in r²SCAN with spin–orbit coupling. HSE06 was made self-consistent on a thin k-mesh, which can widen a narrow gap by about 0.05 eV.", "Within 0.3 eV of their bottom, the conduction bands have minima at Γ (one valley) and at the zone-boundary point k = (0, 1, 0) (one valley, 0.05 eV higher). Here k is in the reciprocal axes of the conventional cell. Valleys with a barrier of under 15 meV between them count as one. Where two bands cross, the interpolation can make the crossing look like a valley.", "The sums count the calculated bands' states within 1.2 eV of the band edges, with BoltzTraP2's limit on the Fermi function's argument (fd._FD_XMAX) set to 60. For the second set, our script finds the mean squared velocity at each energy in bins of 0.005 meV, on up to eight randomly shifted k-meshes.", "BoltzTraP2 interpolated the bands from 1,047 k-points that symmetry leaves distinct, and misses further points near the edges by about 1 meV. The crystal's lattice planes lie up to 8.6 Å apart, so each k-point near a band edge was put on a line of 12 across the zone, at right angles to those planes. As a check, the sums were repeated with lines of half as many, and with a Fourier series that is smoother from one line to the next, each time with other random shifts. That changes the given tables of Seebeck coefficients and conductivities by 4% or less, with a coefficient's size taken as at least 86 μV/K and at most 500.", "The undoped crystal's own electrons and holes change the coefficient by 10 μV/K or more up to 10¹⁸ per cm³ at 900 K, and the second set's often at heavier doping and lower temperature too. Those values hang on the gap, and on giving electrons and holes the same relaxation time.", "The undoped values hang on the gap, and the coefficient above all on the assumption that electrons and holes have the same relaxation time. At 600 K they hold only for a perfect crystal, since a real one's defects can outnumber so few carriers. At 300 K so few carriers cross the gap that they aren't given.", "A null Seebeck coefficient at one doping is where the Fermi level would lie over 0.5 eV beyond the gap, which wasn't calculated."]}, "run_times": {"this_property": ["r²SCAN single point (14 atoms, 24 k-points): 22 s on 4 vCPUs (AMD EPYC).", "r²SCAN single point (14 atoms, 96 k-points): 16 s on 16 vCPUs (AMD EPYC).", "r²SCAN single point with band energies, 2 runs (14 atoms, 63 k-points): 18 s (bands at 13 k-points) and 47 s (bands at 113 k-points) on 16 vCPUs (AMD EPYC).", "r²SCAN+SOC single point with band energies, 9 runs (14 atoms, 48 k-points): from 22 s (bands at 9 k-points) to 2.5 min (bands at 56 k-points) on 16 vCPUs, summing to 12 min.", "Gaussian-process model of a hybrid's correction to the bands, 3 runs: 2 s each on 4 vCPUs (AMD EPYC), summing to 6 s.", "HSE06+SOC single point with band energies, 4 runs (14 atoms, 8 k-points, light settings): from 2.7 min (bands at 6 k-points) to 6.0 min (bands at 9 k-points) on 32 vCPUs (Intel Xeon), summing to 16 min.", "r²SCAN+SOC single point with band energies, 11 runs (14 atoms, 48 k-points): from 1.9 min (bands at 70 k-points) to 8.9 min (bands at 69 k-points) on 16 vCPUs (Intel Xeon), summing to 47 min.", "BoltzTraP2, band interpolation and Boltzmann transport, 3 runs (14 atoms, 18 bands): from 31 s (1,047 irreducible k-points) to 40 s (777 irreducible k-points) on 4 vCPUs, summing to 1.8 min.", "BoltzTraP2, band interpolation and search for valleys (14 atoms, 18 bands, 289 irreducible k-points): 9 s on 4 vCPUs (AMD EPYC).", "Together these used 25 vCPU-hours."]}}